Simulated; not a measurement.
{"material": "F-43m ZnSe(110) on Ia-3 La₂O₃(110)", "family": "junctions of semiconductors and insulators", "design": {"substrate": "La2O3 Ia-3", "film": "ZnSe", "fit": 1}, "method": "One abrupt interface between two stoichiometric slabs in vacuum, at 0 K, with the film strained to the substrate. Indices are on the axes of each space group's standard setting. Each crystal was relaxed beforehand in r²SCAN+rVV10 in VASP. The learned potential PET-MAD ranked its faces and endings, and with D3 chose the arrangement, and but for magnetic metals and some other magnets set the film's thinning and inner displacements and each slab's far face, which DFT holds as they are. r²SCAN+rVV10 in our DFT code (PAW, 480 eV, dipole correction) relaxed up to 6 Å on each side of the interface, and the same atoms of each slab alone, for up to three pairs of endings. The values are those of the pair with the highest work of separation less the cost of its two cuts, which is the potential's less what the bare slabs gain in DFT. Band edges are those of the unstrained bulk crystals in HSE06, plus any spin–orbit shift from r²SCAN in VASP, lined up by the atoms' potentials in each slab's middle, and followed to the interface along any field there.", "check_against_measurements": {"summary": "The valence offsets were compared with published measurements on 103 pairs, whatever face was measured, and the conduction offsets on 40, many of them derived from measured gaps. They were 0.91 and 0.93 eV off (root mean square). Half of the valence offsets were within 0.38 eV, but 19 missed by over 1 eV, and the worst by 3.9 eV. Sorted afterwards, those with a face that is said to be made neutral by a partly filled plane, or with a warning of a field, did no better than predicting no change, and those with a gap of over 6 eV were about 1.2 eV off. The work and the dipole are unchecked. About a fifth of the library was added after this comparison: most of its magnets, ordered alloys and semimetals, every crystal of over 24 atoms, and those with Pr, Nd or a noble gas.", "properties": {"valence offset": {"bar": "missed, with a mean error in a change of 0.92 eV, against a bar of 0.35 and 1.76 for predicting no change", "least_change_taken_as_resolved": "0.95 eV"}, "conduction offset": {"bar": "missed, with a mean error in a change of 0.70 eV, against a bar of 0.35 and 1.42 for predicting no change", "least_change_taken_as_resolved": "0.95 eV"}}}, "known_limit": "Our DFT code often warns that a k-mesh, which is shifted off Γ, lacks the crystal's symmetry. For 107 bulk crystals with that warning, the HSE06 gaps were within 0.1 eV of VASP's. Its effect on the slabs is untested.", "warnings": ["Only those faces of La₂O₃ that have small cells were tried, so it may have one of lower energy.", "Nothing tests how far the two crystals would react in time, or whether this interface could be grown. Other faces, endings or oxygen contents can give very different values."], "substrate": {"formula": "La2O3", "space_group": "Ia-3", "lattice_lengths_A": [11.335, 11.335, 11.335], "face": "(110)", "cells_in_the_ending": 1, "outer_planes_before_relaxing": "La₃O₄, LaO₂ at 0.4 Å, LaO₃ at 2.0 Å, La₃O₃ at 2.4 Å", "on_the_relaxed_bare_face": "each element's outermost atom lies at a depth of 0.0 Å for La and 0.0 Å for O", "hse06_gap_eV": 4.91, "r2scan_rvv10_gap_without_spin_orbit_coupling_eV": 3.78, "spin_orbit_coupling_included": true, "bare_ionisation_energy_eV": 5.04, "bare_electron_affinity_eV": 0.13}, "film": {"formula": "ZnSe", "space_group": "F-43m", "lattice_lengths_A": [5.645, 5.645, 5.645], "face": "(110)", "cells_in_the_ending": 1, "outer_planes_before_relaxing": "ZnSe, ZnSe at 2.0 Å", "on_the_relaxed_bare_face": "each element's outermost atom lies at a depth of 0.0 Å for Se and 0.6 Å for Zn", "note": "The lattice lengths are the unstrained crystal's, and the bare levels the strained film's.", "hse06_gap_eV": 2.34, "r2scan_rvv10_gap_without_spin_orbit_coupling_eV": 1.87, "spin_orbit_coupling_included": true, "bare_ionisation_energy_eV": 6.17, "bare_electron_affinity_eV": 3.82}, "fit": "4 cells of ZnSe(110) on 1 of La₂O₃(110), with [1-1-1] along [1-1-1], in 90.8 Å² and 180 atoms; the film is strained by +0.4% and +0.4% in the plane and −0.1% along its normal", "values": {"valence_offset_eV": 1.7, "conduction_offset_eV": -0.87, "work_of_separation_J_per_m2": 1.21, "shortest_distance_across_A": 1.93, "interface_dipole_eV": 2.82, "alignment": "straddling (type I), with the lower conduction edge in ZnSe and the higher valence edge in ZnSe"}, "standard_errors": {}, "definitions": {"valence_offset_eV": "The film's valence edge less the substrate's.", "conduction_offset_eV": "The film's conduction edge less the substrate's.", "work_of_separation_J_per_m2": "The energy to part the interface into two relaxed slabs, with the film still strained.", "shortest_distance_across_A": "The shortest distance between an atom of the substrate and one of the film.", "interface_dipole_eV": "How far joining raises the film's levels against the substrate's, from where a common vacuum level puts them."}, "search": ["the learned potential PET-MAD, with D3's dispersion, relaxed 32 placings of 2 pairs of endings, and has a work of separation of 1.20 J/m² for this one", "La₂O₃ ends, before relaxing and in one cell of its face, in La₃O₄, LaO₂ at 0.4 Å, LaO₃ at 2.0 Å, La₃O₃ at 2.4 Å", "ZnSe ends, before relaxing and in one cell of its face, in ZnSe, ZnSe at 2.0 Å"], "other_endings": ["in the same DFT with La₂O₃ ending in LaO₃, La₃O₃ at 0.4 Å, La₃O₄ at 2.2 Å, LaO₂ at 2.5 Å, which ranks 0.09 J/m² behind: valence offset +1.21 eV, conduction offset −1.36 eV, dipole +2.21 eV and work of separation 1.13 J/m², with a bare ionisation energy of 5.17 eV for La₂O₃ and Zn–O nearest across (its joined cell's furthest atom, of Zn, moved 0.77 Å)"], "bonding": "shortest distance across 1.93 Å (Zn–O, the film's atom first); contacts within 1.17 times their covalent radii and 0.7 Å of both atoms' shortest: Zn–O 4.4 per nm² at 1.93–1.99 Å, Se–La 5.5 per nm² at 2.99–3.68 Å", "structure": {"cell_A": [[9.816, 0.0, 0.0], [-3.272, 9.255, 0.0], [0.0, 0.0, 51.2]], "symbols": "O La O O La La O O La O La O O O La La O O O La O La O O La La O O La O La O O O La La O O O La O La O O La La O O La O La O O O La La O O O La O La O O La La O O La O La O O O La La O O O La O La O O La La O O La O La O O O La La O O O La Zn Se Zn Se Zn Se Zn Se Zn Se Zn Se Zn Se Zn Se Zn Se Zn Se Zn Se Zn Se Zn Se Zn Se Zn Se Zn Se Zn Se Zn Se Zn Se Zn Se Zn Se Zn Se Zn Se Zn Se Zn Se Zn Se Zn Se Zn Se Zn Se Zn Se Zn Se Zn Se Zn Se Zn Se Zn Se Zn Se Zn Se Zn Se Zn Se Zn Se", "substrate_atoms": 100, "positions_from_the_learned_potential_A": [[0.89, 4.56, 6.56], [4.71, 0.27, 6.61], [4.1, 2.51, 6.62], [7.11, 6.4, 6.76], [1.66, 2.4, 6.84], [4.95, 6.99, 6.82], [2.65, 7.5, 6.84], [-0.66, 2.12, 7.09], [-1.37, 4.48, 7.0], [2.57, 0.05, 7.17], [1.82, 5.77, 8.33], [5.63, 8.33, 8.5], [5.63, 0.94, 8.59], [4.32, 5.66, 8.54], [4.75, 3.27, 8.72], [-1.8, 7.83, 8.62], [7.13, 3.61, 8.81], [2.26, 3.37, 8.86], [-0.55, 5.78, 8.82], [8.03, 1.32, 8.93], [-0.79, 9.17, 10.41], [4.72, 7.08, 10.51], [2.24, 6.9, 10.48], [-0.53, 2.46, 10.64], [-1.62, 4.64, 10.72], [4.9, 0.01, 10.72], [7.09, 6.81, 10.77], [4.31, 2.36, 10.93], [1.83, 2.19, 10.93], [7.34, 0.05, 11.01], [-1.45, 7.97, 12.47], [7.1, 3.46, 12.54], [4.31, 5.95, 12.55], [-0.55, 5.64, 12.63], [1.82, 6.05, 12.7], [8.37, 1.42, 12.7], [2.23, 3.67, 12.76], [0.9, 8.36, 12.84], [0.9, 0.9, 12.85], [4.72, 3.6, 12.93], [4.17, 9.25, 14.4], [7.99, 4.76, 14.47], [-2.49, 7.17, 14.49], [4.06, 2.02, 14.61], [4.91, 6.94, 14.7], [1.64, 2.31, 14.7], [-0.78, 2.61, 14.79], [2.49, 6.72, 14.91], [1.82, 9.12, 14.93], [5.65, 4.64, 15.0], [8.37, 1.02, 16.48], [2.38, 3.73, 16.55], [-0.9, 5.52, 16.56], [1.04, 0.95, 16.64], [-1.82, 7.83, 16.7], [4.72, 3.21, 16.7], [0.55, 8.24, 16.77], [5.5, 7.94, 16.85], [5.99, 1.17, 16.86], [1.45, 5.92, 16.93], [5.76, 4.56, 18.41], [1.45, 2.45, 18.48], [8.77, 2.27, 18.5], [2.72, 7.07, 18.62], [4.91, 0.0, 18.71], [-1.64, 4.63, 18.71], [3.82, 2.18, 18.8], [-2.23, 6.98, 18.92], [5.09, 6.81, 18.94], [0.78, 4.7, 19.01], [5.08, 3.35, 20.53], [0.53, 8.09, 20.54], [1.05, 1.31, 20.55], [5.98, 1.01, 20.67], [8.35, 1.4, 20.67], [1.81, 6.04, 20.69], [5.5, 8.31, 20.74], [7.46, 3.74, 20.82], [4.16, 5.55, 20.82], [-1.84, 8.23, 20.9], [0.89, 4.59, 22.4], [4.67, 0.12, 22.51], [3.99, 2.45, 22.48], [7.3, 6.68, 22.65], [1.61, 2.29, 22.74], [4.85, 6.94, 22.71], [2.44, 7.27, 22.75], [9.05, 1.9, 22.9], [-1.51, 4.5, 22.91], [-0.96, 9.19, 23.02], [1.82, 5.63, 24.4], [5.64, 8.32, 24.76], [5.56, 0.87, 24.67], [4.1, 5.29, 23.99], [4.69, 3.24, 24.69], [-1.87, 7.83, 24.63], [6.89, 3.26, 24.06], [2.24, 3.35, 24.82], [-0.59, 5.91, 24.87], [7.85, 1.25, 24.73], [1.76, 6.03, 44.02], [-0.52, 6.28, 44.64], [5.28, 7.54, 42.58], [2.83, 7.54, 42.49], [2.0, 6.36, 40.49], [2.82, 4.05, 40.53], [5.28, 7.53, 38.53], [2.83, 7.54, 38.53], [2.0, 6.37, 36.53], [2.83, 4.06, 36.53], [5.28, 7.53, 34.54], [2.83, 7.54, 34.54], [2.0, 6.37, 32.55], [2.83, 4.06, 32.55], [5.29, 7.54, 30.55], [2.84, 7.57, 30.6], [2.01, 6.35, 28.69], [2.86, 4.05, 28.53], [5.19, 7.5, 26.54], [2.79, 7.44, 26.68], [5.04, 3.72, 44.02], [2.75, 3.96, 44.64], [-1.26, 5.22, 42.58], [6.1, 5.22, 42.49], [5.27, 4.05, 40.49], [6.09, 1.73, 40.53], [-1.27, 5.22, 38.53], [6.1, 5.22, 38.53], [5.28, 4.06, 36.53], [6.1, 1.75, 36.53], [-1.27, 5.22, 34.54], [6.1, 5.22, 34.54], [5.28, 4.06, 32.55], [6.1, 1.75, 32.55], [-1.27, 5.22, 30.57], [6.1, 5.22, 30.57], [5.33, 4.11, 28.56], [6.04, 1.74, 28.43], [-1.2, 5.21, 26.61], [6.18, 5.3, 26.61], [-1.51, 8.35, 44.02], [6.03, 8.59, 44.64], [5.28, 0.6, 42.58], [2.83, 0.59, 42.49], [-1.27, 8.68, 40.49], [-0.46, 6.36, 40.53], [5.28, 0.59, 38.53], [2.83, 0.59, 38.53], [-1.27, 8.69, 36.53], [-0.45, 6.38, 36.53], [5.28, 0.59, 34.54], [2.83, 0.59, 34.54], [-1.27, 8.69, 32.55], [-0.45, 6.38, 32.55], [5.29, 0.63, 30.52], [2.83, 0.61, 30.59], [-1.29, 8.68, 28.66], [-0.42, 6.39, 28.6], [5.11, 0.35, 26.53], [2.72, 0.53, 26.62], [8.31, 1.41, 44.02], [6.03, 1.65, 44.64], [2.01, 2.91, 42.58], [-0.45, 2.91, 42.49], [8.54, 1.74, 40.49], [6.09, 8.68, 40.53], [2.0, 2.9, 38.53], [-0.45, 2.91, 38.53], [8.55, 1.75, 36.53], [6.1, 8.69, 36.53], [2.0, 2.9, 34.54], [-0.45, 2.91, 34.54], [8.55, 1.75, 32.55], [6.1, 8.69, 32.55], [2.02, 2.92, 30.55], [-0.44, 2.92, 30.59], [8.49, 1.72, 28.67], [6.07, 8.7, 28.53], [1.88, 2.8, 26.66], [-0.5, 2.91, 26.72]], "relaxed_positions_A": [[0.89, 4.56, 6.56], [4.71, 0.27, 6.61], [4.1, 2.51, 6.62], [7.11, 6.4, 6.76], [1.66, 2.4, 6.84], [4.95, 6.99, 6.82], [2.65, 7.5, 6.84], [-0.66, 2.12, 7.09], [-1.37, 4.48, 7.0], [2.57, 0.05, 7.17], [1.82, 5.77, 8.33], [5.63, 8.33, 8.5], [5.63, 0.94, 8.59], [4.32, 5.66, 8.54], [4.75, 3.27, 8.72], [-1.8, 7.83, 8.62], [7.13, 3.61, 8.81], [2.26, 3.37, 8.86], [-0.55, 5.78, 8.82], [8.03, 1.32, 8.93], [-0.79, 9.17, 10.41], [4.72, 7.08, 10.51], [2.24, 6.9, 10.48], [-0.53, 2.46, 10.64], [-1.62, 4.64, 10.72], [4.9, 0.01, 10.72], [7.09, 6.81, 10.77], [4.31, 2.36, 10.93], [1.83, 2.19, 10.93], [7.34, 0.05, 11.01], [-1.45, 7.97, 12.47], [7.1, 3.46, 12.54], [4.31, 5.95, 12.55], [-0.55, 5.64, 12.63], [1.82, 6.05, 12.7], [8.37, 1.42, 12.7], [2.23, 3.67, 12.76], [0.9, 8.36, 12.84], [0.9, 0.9, 12.85], [4.72, 3.6, 12.93], [4.17, 9.25, 14.4], [7.99, 4.76, 14.47], [-2.49, 7.17, 14.49], [4.06, 2.02, 14.61], [4.91, 6.94, 14.7], [1.64, 2.31, 14.7], [-0.78, 2.61, 14.79], [2.49, 6.72, 14.91], [1.82, 9.12, 14.93], [5.65, 4.64, 15.0], [8.37, 1.02, 16.48], [2.38, 3.73, 16.55], [-0.9, 5.52, 16.56], [1.04, 0.95, 16.64], [-1.82, 7.83, 16.7], [4.72, 3.21, 16.7], [0.55, 8.24, 16.77], [5.5, 7.94, 16.85], [5.99, 1.17, 16.86], [1.45, 5.92, 16.93], [5.76, 4.56, 18.41], [1.45, 2.45, 18.48], [8.77, 2.27, 18.5], [2.72, 7.07, 18.62], [4.91, 0.0, 18.71], [-1.64, 4.63, 18.71], [3.82, 2.18, 18.8], [-2.23, 6.98, 18.92], [5.09, 6.81, 18.94], [0.78, 4.7, 19.01], [5.09, 3.34, 20.54], [0.53, 8.1, 20.56], [1.05, 1.32, 20.58], [5.98, 1.01, 20.68], [8.36, 1.41, 20.68], [1.82, 6.05, 20.7], [5.51, 8.31, 20.76], [7.47, 3.75, 20.84], [4.16, 5.55, 20.83], [-1.84, 8.23, 20.92], [0.89, 4.6, 22.44], [4.67, 0.12, 22.52], [3.99, 2.45, 22.5], [7.3, 6.69, 22.69], [1.61, 2.28, 22.76], [4.84, 6.94, 22.73], [2.44, 7.28, 22.78], [9.06, 1.91, 22.94], [-1.5, 4.49, 22.94], [-0.96, 9.19, 23.05], [1.83, 5.63, 24.42], [5.63, 8.3, 24.8], [5.55, 0.87, 24.74], [4.1, 5.29, 24.01], [4.68, 3.24, 24.73], [-1.87, 7.82, 24.66], [6.88, 3.25, 24.11], [2.23, 3.35, 24.88], [-0.6, 5.9, 24.92], [7.85, 1.26, 24.77], [1.74, 6.02, 44.08], [-0.54, 6.26, 44.7], [5.26, 7.52, 42.64], [2.8, 7.52, 42.55], [1.98, 6.35, 40.55], [2.8, 4.03, 40.59], [5.26, 7.52, 38.59], [2.8, 7.52, 38.59], [1.98, 6.36, 36.59], [2.8, 4.05, 36.6], [5.26, 7.52, 34.6], [2.8, 7.52, 34.6], [1.98, 6.36, 32.61], [2.8, 4.05, 32.61], [5.27, 7.53, 30.59], [2.82, 7.56, 30.67], [2.0, 6.33, 28.75], [2.85, 4.04, 28.59], [5.15, 7.47, 26.55], [2.76, 7.42, 26.74], [5.01, 3.71, 44.08], [2.73, 3.95, 44.7], [-1.28, 5.21, 42.64], [6.08, 5.21, 42.55], [5.25, 4.04, 40.55], [6.07, 1.72, 40.59], [-1.29, 5.2, 38.59], [6.08, 5.21, 38.59], [5.26, 4.05, 36.59], [6.08, 1.74, 36.6], [-1.29, 5.2, 34.6], [6.08, 5.21, 34.6], [5.26, 4.05, 32.61], [6.08, 1.74, 32.61], [-1.29, 5.21, 30.62], [6.08, 5.22, 30.64], [5.33, 4.11, 28.62], [6.02, 1.73, 28.48], [-1.21, 5.19, 26.65], [6.17, 5.29, 26.67], [-1.53, 8.33, 44.08], [6.0, 8.58, 44.7], [5.26, 0.58, 42.64], [2.8, 0.58, 42.55], [-1.29, 8.66, 40.55], [-0.48, 6.35, 40.59], [5.26, 0.58, 38.59], [2.8, 0.58, 38.59], [-1.29, 8.67, 36.59], [-0.47, 6.36, 36.6], [5.26, 0.58, 34.6], [2.8, 0.58, 34.6], [-1.29, 8.67, 32.61], [-0.47, 6.36, 32.61], [5.27, 0.62, 30.56], [2.81, 0.6, 30.65], [-1.32, 8.67, 28.72], [-0.44, 6.38, 28.66], [5.08, 0.33, 26.55], [2.7, 0.51, 26.69], [8.29, 1.39, 44.08], [6.0, 1.64, 44.7], [1.99, 2.9, 42.64], [-0.47, 2.89, 42.55], [8.52, 1.72, 40.55], [6.07, 8.66, 40.59], [1.98, 2.89, 38.59], [-0.47, 2.89, 38.59], [8.53, 1.73, 36.59], [6.08, 8.68, 36.6], [1.98, 2.89, 34.6], [-0.47, 2.89, 34.6], [8.53, 1.73, 32.61], [6.08, 8.68, 32.61], [2.0, 2.9, 30.6], [-0.46, 2.9, 30.65], [8.47, 1.71, 28.74], [6.04, 8.68, 28.58], [1.87, 2.79, 26.69], [-0.51, 2.9, 26.8]], "largest_force_eV_per_A": 0.008}, "run_times": ["structure search with the learned potential PET-MAD and D3 (180 atoms): 273 s on 16 vCPUs (Intel Xeon).", "r²SCAN+rVV10 potentials and edges of a bulk crystal in our DFT code, 2 runs (2 to 40 atoms): 5 to 14 s each on 16 vCPUs (AMD EPYC, Intel Xeon).", "HSE06 band edges of a bulk crystal in our DFT code (40 atoms): 18 s on 60 vCPUs (AMD EPYC).", "HSE06 band edges of a bulk crystal in our DFT code (2 atoms): 6 s on 16 vCPUs (AMD EPYC).", "r²SCAN+rVV10 relaxation of a slab in our DFT code, 5 runs (80 to 180 atoms): 37 to 3,452 s each on 16 vCPUs (AMD EPYC, Intel Xeon).", "r²SCAN+rVV10 single point of a slab in our DFT code, 5 runs (80 to 180 atoms): 19 to 350 s each on 16 vCPUs (AMD EPYC, Intel Xeon)."]}